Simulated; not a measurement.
{"formula": "Ba2InSe4", "space_group": "P-1", "property": "effective masses", "method": {"name": "r²SCAN+rVV10 without spin–orbit coupling or phonons, as the bare bands' conductivity masses, averaged over each edge's carriers at 300 K", "program": "The DFT code and BoltzTraP2 26.3.1", "known_error": "In our tests against HSE06 with spin–orbit coupling, r²SCAN's mean masses were 8% off for the electrons of 12 semiconductors and 13% off for the holes of nine, which were mostly too light."}, "notes": ["A carrier's mass is the harmonic mean over directions.", "The distance to the next band is the least at one k-point, among the states within 0.1 eV of the edge.", "Spin–orbit coupling on its heavy atoms can change the masses markedly.", "Coordinates of k are in the reciprocal axes of the conventional cell.", "The remaining notes are on the crystal's structure and ground state.", "The gap in r²SCAN+rVV10 is typically 20 to 30% too narrow, by our tests."], "structure": {"cell": {"a": 6.481, "b": 10.433, "c": 13.506, "alpha": 104.48, "beta": 90.32, "gamma": 91.04}, "sites": [["Ba", "2i", 0.2386, 0.0791, 0.379], ["Ba", "2i", 0.2549, 0.433, 0.1101], ["Ba", "2i", 0.2554, 0.6219, 0.4769], ["Ba", "2i", 0.2583, 0.8925, 0.85], ["In", "2i", 0.1586, 0.8032, 0.1082], ["In", "2i", 0.3278, 0.206, 0.6971], ["Se", "2i", 0.0641, 0.3522, 0.312], ["Se", "2i", 0.2396, 0.3372, 0.5699], ["Se", "2i", 0.2447, 0.2198, 0.8852], ["Se", "2i", 0.2434, 0.0433, 0.1133], ["Se", "2i", 0.2467, 0.6266, 0.9466], ["Se", "2i", 0.2627, 0.9556, 0.6051], ["Se", "2i", 0.2672, 0.7455, 0.2781], ["Se", "2i", 0.4329, 0.3512, 0.3115]], "relaxed_in": "r²SCAN+rVV10", "starting_structure": "a guess, made by putting other elements into another crystal's structure, and relaxing or resizing it with learned potentials"}, "values": {"electron_mass_mₑ": 0.75, "electron_masses_by_direction_mₑ": {"along a": 0.27, "at 17° from c": 5.5, "at 17° from the normal to the ac plane": 7.5}, "electron_density_of_states_mass_mₑ": 2.0, "effective_density_of_conduction_states_at_300_K_per_cm3": 7e+19, "conduction_bottom_at": "zone-boundary point k = (0.5, 0, 0)", "distance_to_the_next_conduction_band_eV": 0.0, "hole_mass_mₑ": 2.1, "hole_masses_by_direction_mₑ": {"at 3° from b": 1.2, "at 2° from a": 1.8, "normal to the ab plane": 46}, "hole_density_of_states_mass_mₑ": 3.7, "effective_density_of_valence_states_at_300_K_per_cm3": 1.8e+20, "valence_top_at": "zone-boundary point k = (0.5, 0, −0.5)", "distance_to_the_next_valence_band_eV": 0.0}, "ground_state": {"method": "r²SCAN+rVV10", "program": "dft", "energy_above_hull_meV_per_atom": 2, "magnetic_order": "none"}, "notes_on_the_results": {"notes": ["The valence band comes within 0.02 eV of its top at the zone-boundary point k = (0.5, 0, 0) too."]}, "run_times": {"this_property": ["r²SCAN+rVV10 single point with band energies, 6 runs (28 atoms, 12 k-points): from 11 s (bands at 1 k-point) to 3.3 min (bands at 320 k-points) on 16 vCPUs (AMD EPYC), summing to 10 min.", "BoltzTraP2, band interpolation and Boltzmann transport (28 atoms, 6 bands, 459 irreducible k-points): 5 s on 4 vCPUs (AMD EPYC).", "Together these used 2.7 vCPU-hours."]}}